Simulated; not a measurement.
{"series": "Adsorption of the hydrides of Si, P, S and Cl on AlN(0001), with NH₂ on three in four of the top Al atoms and NH₃ on the rest", "what_changes": "the element", "about": "These values are gathered from the members' own records, and the series may have further members that aren't given here. A pair of members is compared in the methods that have both. The methods disagree on it if two put it in opposite orders, each by more than any stated margin, and it's otherwise too close to tell if one is within that margin. Signs are counted likewise. A percentage is null where the mean size is within the margin. Agreement between methods doesn't show that they're right.", "quantities": [{"quantity": "adsorption energy, in eV", "methods_and_checks": ["Plane-wave PAW DFT, with one adsorbate in a periodic slab's cell. A learned potential proposed the poses, r²SCAN+rVV10 relaxed the best, and the other functionals took its lowest structure, which they relaxed again on metals and left as it was elsewhere, so another form may be lower in them. Each value is for the lowest structure found in which the adsorbate stays whole, counted from the clean slab and the free adsorbate, and is negative for binding. A member that reacted in every start, or in effect in its lowest structure, is missing. Reactions weren't searched for and no barrier was calculated, so a member with no remark on a lower product may be only metastable too. Members can also differ in their cell, as each one's coverage shows, and unlike surfaces in their slab's thickness and in how fully they're ended."], "members": [{"member": "SiH4", "note": "1.0 per nm²; no bond to the surface; its class is unchecked against measurements", "r²SCAN+rVV10": -0.23, "rev-vdW-DF2": -0.2, "RPBE-D3": -0.23, "HSE06-D3": -0.27, "ωB97M-V": -0.26}, {"member": "PH3", "note": "1.0 per nm²; no bond to the surface; its class is unchecked against measurements", "r²SCAN+rVV10": -0.22, "rev-vdW-DF2": -0.2, "RPBE-D3": -0.22, "HSE06-D3": -0.26, "ωB97M-V": -0.24}, {"member": "H2S", "note": "1.0 per nm²; hydrogen-bonded; its class is unchecked against measurements", "r²SCAN+rVV10": -0.27, "rev-vdW-DF2": -0.24, "RPBE-D3": -0.28, "HSE06-D3": -0.29, "ωB97M-V": -0.23}, {"member": "HCl", "note": "1.0 per nm²; no bond to the surface; the search also met a lower product of a reaction, at -1.20 eV in r²SCAN+rVV10; its class is unchecked against measurements", "r²SCAN+rVV10": -0.16, "rev-vdW-DF2": -0.14, "RPBE-D3": -0.15, "HSE06-D3": -0.16, "ωB97M-V": -0.16}], "agreement": {"margin": 0.05, "all methods": {"on_each_member's_sign": {"agree": 4, "disagree": 0}, "on_each_pair's_order": {"agree": 3, "disagree": 0, "too_close_to_tell": 3}}, "rev-vdW-DF2 against r²SCAN+rVV10": {"on_each_member's_sign": {"agree": 4, "disagree": 0}, "on_each_pair's_order": {"agree": 3, "disagree": 0, "too_close_to_tell": 3}, "mean_difference": 0.025, "mean_absolute_difference_as_percent_of_the_mean_size": 11.4, "mean_absolute_difference_in_changes_between_members_as_percent_of_their_mean_size": 11.8}, "RPBE-D3 against r²SCAN+rVV10": {"on_each_member's_sign": {"agree": 4, "disagree": 0}, "on_each_pair's_order": {"agree": 3, "disagree": 0, "too_close_to_tell": 3}, "mean_difference": 0.0, "mean_absolute_difference_as_percent_of_the_mean_size": 2.3, "mean_absolute_difference_in_changes_between_members_as_percent_of_their_mean_size": 17.6}, "HSE06-D3 against r²SCAN+rVV10": {"on_each_member's_sign": {"agree": 4, "disagree": 0}, "on_each_pair's_order": {"agree": 3, "disagree": 0, "too_close_to_tell": 3}, "mean_difference": -0.025, "mean_absolute_difference_as_percent_of_the_mean_size": 11.4, "mean_absolute_difference_in_changes_between_members_as_percent_of_their_mean_size": 41.2}, "ωB97M-V against r²SCAN+rVV10": {"on_each_member's_sign": {"agree": 4, "disagree": 0}, "on_each_pair's_order": {"agree": 3, "disagree": 0, "too_close_to_tell": 3}, "mean_difference": -0.0025, "mean_absolute_difference_as_percent_of_the_mean_size": 10.2, "mean_absolute_difference_in_changes_between_members_as_percent_of_their_mean_size": 67.6}}}]}